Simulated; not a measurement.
{"formula": "VMoSb4", "space_group": "Cm", "property": "altermagnetism and spin splitting", "method": {"name": "r²SCAN", "program": "dft", "known_error": "Its classing of a given order agreed with a second analysis for all 137 antiferromagnets in our tests, so it is as sure as the calculated order and structure."}, "notes": ["The values leave out spin–orbit coupling.", "The remaining notes are on the crystal's structure and ground state.", "r²SCAN can give a metal moments that are too large, or that the real one lacks, and can choose the wrong order."], "values": {"is_altermagnet": false, "largest_spin_moment_within_a_sphere_μB": 1.26}, "structure": {"cell": {"a": 10.133, "b": 3.582, "c": 8.223, "beta": 120.46}, "sites": [["V", "2a", 0, 0, 0], ["Mo", "2a", 0.3086, 0, 0.3921], ["Sb", "2a", 0.0058, 0, 0.6617], ["Sb", "2a", 0.3063, 0, 0.7371], ["Sb", "2a", 0.5601, 0, 0.3028], ["Sb", "2a", 0.7511, 0, 0.0928]], "relaxed_in": "r²SCAN", "starting_structure": "a guess, made by putting other elements into another crystal's structure, and relaxing or resizing it with learned potentials"}, "ground_state": {"method": "r²SCAN", "program": "dft", "energy_above_hull_meV_per_atom": 35, "magnetic_order": "antiferromagnetic"}, "notes_on_the_results": {"notes": ["In the calculated order, spins are parallel out to 3.58 Å, and opposed in all of the V–V pairs at 5.37 Å and in none at 7.16 Å. The real crystal's pattern can be another.", "It isn't an altermagnet, since a translation takes one spin's atoms to the other's, which makes the two spins' bands the same at every k-point. None of the orders that were searched is one."]}}